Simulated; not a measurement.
{"title": "N dissolved in Au, between its sites and at its vacancies", "series": ["Light impurities in Au, at vacancies", "Light impurities in Au, between the sites", "N in elemental metals, at vacancies", "N in elemental metals, between the sites"], "method": "Plane-wave PAW DFT in VASP 6.6.1, in a neutral periodic cell of the ideal crystal, of fixed size, with no spin–orbit coupling. The supercells have no spin, though PBEsol tested the guest's main structures for a moment. The learned potentials PET-MAD-S 1.6 and PET-OMat-S 1.0 proposed structures and shaped the optimiser's steps, and give none of the values. r²SCAN relaxed them with quicker settings: a coarse 2×2×2 k-mesh, a smearing of 0.2 eV, a cutoff of 400 eV, and softer PAW datasets, some with fewer semicore shells. Those also gave the guest's force constants, by central differences with the host held still. Its final energies are single points at 500 eV, with the recommended or harder datasets, on a 5×5×5 mesh in the coarse mesh's density (Harris's energy), extrapolated from a smearing of 0.1 eV to none. For those each structure was given any symmetry that it had within 0.1 Å, and stretched to those datasets' lattice, which was relaxed at 800 eV. r²SCAN+rVV10, PBEsol and RPBE gave single points at those structures on the coarse mesh, stretched to each one's own lattice (for r²SCAN+rVV10 only to first order, by the pressure), and take r²SCAN's correction for the mesh and its force constants. Each relaxed its own gases and elements.", "search": "Each potential relaxed the guest from starts all over the crystal and within 2.8 Å of each vacancy, and shook the lowest forms. r²SCAN screened the unlike low ones by single points, and relaxed the likeliest. A lower form can be missed, and the guest meets no other defect or guest. Twenty random cases were searched again, harder and from another seed but with the same potentials. They gave no lower interstitial, and one trap that was 0.04 eV lower. ", "definitions": "A solution energy is that of putting one guest atom in the crystal, in the lowest form found, and is positive where that costs energy. It's static unless it has the zero-point energies, of the guest and the gas alone. At a vacancy the guest may take the empty site or lie beside it, and the removed atom joins the host. A binding energy is that gained when an interstitial guest meets a vacancy that is already there. A solubility is the guests per host atom in equilibrium with 1 bar of each named gas, for an ideal gas and guests that don't meet. Above about −2 it only says how far the guest's activity must fall for the solution to be dilute, and any compound that the guest forms with the host would cap it. Values at a temperature count the guest's own harmonic vibrations and its equivalent places, but not the host's vibrations, expansion, melting or changes of phase, which can be worth a decade or two. A relaxation volume is the defect's swelling of the crystal at a fixed shape: the rise in the cell's pressure times its volume, over the bulk modulus for an even scaling of the perfect crystal. A free crystal's can differ much where the crystal is anisotropic or its atoms shift under pressure, and a small one even in sign. The strain energy is roughly what the even swelling would release, and hasn't been taken off.", "known_errors": "The main method was set against measurements of B, C, N or O in metals, few of which are the metals of chips: 4 heats of solution were off by 35% on average (0.32 eV, at worst 0.76, and 1 too high), and their changes between hosts by 29%, with the right sign in 3 of the 3 large ones; 3 heats of solution under −2 eV were off by 3% on average (0.18 eV, at worst 0.25, and 2 too high), and their changes between hosts by 15%, with the right sign in 2 of the 2 large ones; 3 solubilities were off by 1.6 decades on average (at worst 1.6, and 1 too high). That missed our marks for the heats of solution. Any other quantity here is unchecked. In tests, a still finer mesh moved solution and binding energies by up to 0.07 eV (6%) in eight cases, harder datasets at 600 eV by up to 0.04 eV (1%) in six, and a self-consistent density moved five solution energies by up to 0.03 eV (1%). Seventeen metals' vacancies were within 3% of a second program's. The fine mesh's own correction can be 0.6 eV (20 to 60%), so the other methods, which borrow it, aren't wholly independent. The cell's size wasn't tested. Relaxation volumes come from the coarse mesh, and were up to 12% off for five interstitials, and probably about 20% for copper's vacancy, though one doubtful test gave 50%.", "host": {"name": "Au", "structure": "face-centred cubic", "space_group": "Fm-3m (225)", "r²SCAN lattice constants, Å": [4.127, 4.127, 4.127], "r²SCAN bulk modulus, under a uniform stretch with no relaxation, GPa": 154, "supercell": "108 sites, about 12 Å or more from their images"}, "forms": {"as an interstitial": {"solution energy, eV": {"from N₂ gas": {"static": {"r²SCAN": 3.86, "r²SCAN+rVV10": 3.78, "PBEsol": 3.64, "RPBE": 4.06}, "with zero-point energies": {"r²SCAN": 3.88, "r²SCAN+rVV10": 3.79, "PBEsol": 3.65, "RPBE": 4.08}}, "from NH₃, leaving H₂": {"static": {"r²SCAN": 4.86, "r²SCAN+rVV10": 4.78, "PBEsol": 4.86, "RPBE": 4.88}, "with zero-point energies": {"r²SCAN": 4.43, "r²SCAN+rVV10": 4.35, "PBEsol": 4.44, "RPBE": 4.47}}}, "agreement": "r²SCAN, r²SCAN+rVV10, PBEsol and RPBE put the static solution energy from N₂ gas from 3.64 to 4.06 eV, a spread of 11% of r²SCAN's value.", "log₁₀ of the solubility in this form": {"under N₂": {"100 °C": {"r²SCAN": -56.3, "r²SCAN+rVV10": -55.1, "PBEsol": -53.2, "RPBE": -59.0}, "400 °C": {"r²SCAN": -33.0, "r²SCAN+rVV10": -32.4, "PBEsol": -31.3, "RPBE": -34.5}, "800 °C": {"r²SCAN": -22.2, "r²SCAN+rVV10": -21.8, "PBEsol": -21.1, "RPBE": -23.1}}, "under NH₃ and H₂": {"100 °C": {"r²SCAN": -59.5, "r²SCAN+rVV10": -58.4, "PBEsol": -59.7, "RPBE": -60.0}, "400 °C": {"r²SCAN": -32.3, "r²SCAN+rVV10": -31.7, "PBEsol": -32.4, "RPBE": -32.6}, "800 °C": {"r²SCAN": -19.4, "r²SCAN+rVV10": -19.1, "PBEsol": -19.5, "RPBE": -19.6}}}, "r²SCAN's lowest form": {"form": "The guest lies 1.78 Å from the nearest site, which is one of Au.", "guest's nearest atoms' distances, Å": {"Au": [2.07, 2.07, 2.07, 2.07]}, "guest's Bader charge, e": -0.74, "guest's Bader volume, Å³": 9.1, "quanta of the guest's vibrations, meV": [60, 60, 60], "relaxation volume, Å³": 12.4, "strain energy of the fixed cell, eV": 0.04, "atoms around the guest (x y z from it, Å)": "Au 1.20 1.20 1.20; Au -1.20 -1.20 1.20; Au 1.20 -1.20 -1.20; Au -1.20 1.20 -1.20; Au 1.03 1.03 -3.12; Au -1.03 -1.03 -3.12; Au 1.03 -1.03 3.12; Au -1.03 1.03 3.12; Au -3.12 1.03 1.03; Au 3.12 -1.03 1.03; Au 1.03 -3.12 1.03; Au -1.03 3.12 1.03; Au -3.12 -1.03 -1.03; Au 3.12 1.03 -1.03; Au 1.03 3.12 -1.03; Au -1.03 -3.12 -1.03"}}, "at a vacancy": {"lone vacancy's formation energy, eV": {"r²SCAN": 0.42, "r²SCAN+rVV10": 0.59, "PBEsol": 0.65, "RPBE": 0.27}, "solution energy, with the making of the vacancy, eV": {"from N₂ gas": {"static": {"r²SCAN": 4.18, "r²SCAN+rVV10": 4.18, "PBEsol": 4.01, "RPBE": 4.25}, "with zero-point energies": {"r²SCAN": 4.17, "r²SCAN+rVV10": 4.17, "PBEsol": 4.01, "RPBE": 4.25}}, "from NH₃, leaving H₂": {"static": {"r²SCAN": 5.17, "r²SCAN+rVV10": 5.17, "PBEsol": 5.24, "RPBE": 5.07}, "with zero-point energies": {"r²SCAN": 4.72, "r²SCAN+rVV10": 4.73, "PBEsol": 4.81, "RPBE": 4.63}}}, "binding energy, eV": {"static": {"r²SCAN": 0.11, "r²SCAN+rVV10": 0.19, "PBEsol": 0.27, "RPBE": 0.08}, "with zero-point energies": {"r²SCAN": 0.12, "r²SCAN+rVV10": 0.21, "PBEsol": 0.29, "RPBE": 0.1}}, "agreement": "r²SCAN, r²SCAN+rVV10, PBEsol and RPBE put the static binding energy from 0.08 to 0.27 eV, a spread of 173% of r²SCAN's value.", "log₁₀ of the vacancies per host atom that would trap half of the guests": {"100 °C": {"r²SCAN": -2.4, "r²SCAN+rVV10": -3.6, "PBEsol": -4.6, "RPBE": -2.1}, "400 °C": {"r²SCAN": -1.7, "r²SCAN+rVV10": -2.4, "PBEsol": -2.9, "RPBE": -1.5}, "800 °C": {"r²SCAN": -1.4, "r²SCAN+rVV10": -1.8, "PBEsol": -2.2, "RPBE": -1.3}}, "log₁₀ of the solubility in this form, with vacancies in equilibrium": {"under N₂": {"100 °C": {"r²SCAN": -59.5, "r²SCAN+rVV10": -59.5, "PBEsol": -57.4, "RPBE": -60.5}, "400 °C": {"r²SCAN": -34.5, "r²SCAN+rVV10": -34.4, "PBEsol": -33.2, "RPBE": -35.0}, "800 °C": {"r²SCAN": -22.7, "r²SCAN+rVV10": -22.7, "PBEsol": -22.0, "RPBE": -23.1}}, "under NH₃ and H₂": {"100 °C": {"r²SCAN": -62.8, "r²SCAN+rVV10": -62.8, "PBEsol": -63.9, "RPBE": -61.6}, "400 °C": {"r²SCAN": -33.7, "r²SCAN+rVV10": -33.7, "PBEsol": -34.3, "RPBE": -33.0}, "800 °C": {"r²SCAN": -20.0, "r²SCAN+rVV10": -20.0, "PBEsol": -20.4, "RPBE": -19.6}}}, "in r²SCAN": {"form": "The guest lies 1.34 Å from the nearest site, which is one of Au. Site with no atom of its own within 0.7 Å: Au (1.3 Å from the guest).", "guest's nearest atoms' distances, Å": {"Au": [2.08, 2.08, 2.08]}, "guest's Bader charge, e": -0.65, "guest's Bader volume, Å³": 11.6, "quanta of the guest's vibrations, meV": [43, 50, 50], "relaxation volume, Å³": -1.1, "strain energy of the fixed cell, eV": 0.0, "atoms around the guest (x y z from it, Å)": "Au 1.33 -1.33 0.89; Au -0.89 -1.33 -1.33; Au 1.33 0.89 -1.33; Au -2.85 -1.27 0.78; Au 1.27 2.85 0.78; Au -0.78 2.85 -1.27; Au -2.85 0.78 -1.27; Au -0.78 -1.27 2.85; Au 1.27 0.78 2.85"}}}, "run_times": ["a perfect crystal, relaxed in r²SCAN in VASP, 3 runs (1 atoms): 52 to 102 s each on 32 vCPUs (AMD EPYC).", "a perfect crystal, relaxed in PBEsol in VASP, 2 runs (1 atoms): 42 to 45 s each on 32 vCPUs (AMD EPYC).", "a perfect crystal, relaxed in RPBE in VASP, 2 runs (1 atoms): 50 to 63 s each on 32 vCPUs (AMD EPYC).", "a perfect crystal, relaxed in r²SCAN+rVV10 in VASP, 2 runs (1 atoms): 89 to 118 s each on 32 vCPUs (AMD EPYC).", "a reference gas, relaxed in r²SCAN in VASP, with its vibrations, 3 runs (2 to 4 atoms): 197 to 542 s each on 16 vCPUs (AMD EPYC).", "a reference gas, relaxed in PBEsol in VASP, with its vibrations, 3 runs (2 to 4 atoms): 131 to 211 s each on 16 vCPUs (AMD EPYC).", "a reference gas, relaxed in RPBE in VASP, with its vibrations, 3 runs (2 to 4 atoms): 90 to 210 s each on 16 vCPUs (AMD EPYC).", "a reference gas, relaxed in r²SCAN+rVV10 in VASP, with its vibrations, 3 runs (2 to 4 atoms): 550 to 1,448 s each on 16 vCPUs (AMD EPYC).", "single points in r²SCAN and r²SCAN+rVV10 in VASP, with Bader charges by critic2, and r²SCAN's levels on the fine mesh, 5 runs (107 to 109 atoms): 1,828 to 3,553 s each on 32 vCPUs (AMD EPYC, Intel Xeon).", "a PBEsol single point in VASP, on the coarse mesh, 5 runs (107 to 109 atoms): 566 to 836 s each on 16 vCPUs (AMD EPYC, Intel Xeon).", "a RPBE single point in VASP, on the coarse mesh, 5 runs (107 to 109 atoms): 899 to 1,822 s each on 16 vCPUs (AMD EPYC, Intel Xeon).", "a search for forms and paths with the learned potential PET-MAD-S 1.6, which only proposes structures (109 atoms): 256 s on 8 vCPUs (Intel Xeon).", "a search for forms and paths with the learned potential PET-OMat-S 1.0, which only proposes structures (109 atoms): 509 s on 8 vCPUs (AMD EPYC).", "the choice of the next runs, with any further paths from the learned potential PET-MAD-S 1.6, 3 runs: 2 to 3 s each on 4 vCPUs (AMD EPYC).", "a r²SCAN single point in VASP, to screen a proposed structure, 8 runs (108 to 109 atoms): 631 to 993 s each on 16 vCPUs (AMD EPYC, Intel Xeon).", "a r²SCAN relaxation in VASP, with the guest's force constants, 3 runs (108 to 109 atoms): 1,689 to 4,037 s each on 32 vCPUs (AMD EPYC, Intel Xeon).", "a r²SCAN search for a saddle in VASP, with the guest's force constants and a descent to its ends (109 atoms): 5,480 s on 32 vCPUs (AMD EPYC).", "PBEsol single points in VASP, with and without spin, 3 runs (108 to 109 atoms): 1,886 to 2,576 s each on 16 vCPUs (AMD EPYC, Intel Xeon).", "a search for single sites' forms with the learned potential PET-MAD-S 1.6, which only proposes structures (107 atoms): 309 s on 4 vCPUs (AMD EPYC).", "a search for single sites' forms with the learned potential PET-OMat-S 1.0, which only proposes structures (107 atoms): 146 s on 4 vCPUs (AMD EPYC).", "a r²SCAN relaxation in VASP (107 atoms): 1,010 s on 32 vCPUs (Intel Xeon).", "a search for the guest's forms at a vacancy with the learned potential PET-MAD-S 1.6, which only proposes structures (108 atoms): 214 s on 8 vCPUs (Intel Xeon).", "a search for the guest's forms at a vacancy with the learned potential PET-OMat-S 1.0, which only proposes structures (108 atoms): 110 s on 8 vCPUs (AMD EPYC)."]}